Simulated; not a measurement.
{"formula": "RaBeH4", "space_group": "Ama2", "property": "band gap", "method": {"name": "HSE06, without phonons or spin–orbit coupling, but for the values that name the coupling", "program": "dft", "known_error": "In our tests on crystals other than halides to which it gave 4 to 6 eV, HSE06 missed 14 measured band gaps by 0.4 eV on average, nearly always too narrow, and 28 edges of absorption by as much, either way."}, "notes": ["HSE06's band edges were sought on its k-mesh, at points where the ground state's bands lie at or near their edges, and where its own levels pointed to a narrower gap. So a place that symmetry doesn't fix is usually taken from those bands, and is only rough.", "The change that spin–orbit coupling makes to the gap is from HSE06 made self-consistent with it.", "Coordinates of k are in the reciprocal axes of the conventional cell.", "The remaining notes are on the crystal's structure and ground state.", "Nearly all the compounds of Ra from which the hull is built are copies of like elements' compounds, so a missing competing phase is likelier than usual."], "values": {"band_gap_eV": 4.73, "gap_type": "indirect", "valence_top_at": "near k = (0, 1, 0.26)", "conduction_bottom_at": "zone-boundary point k = (0, 0.5, 0.5)", "least_direct_gap_eV": 4.79, "least_direct_gap_at": "zone-boundary point k = (0, 0.5, 0.5)", "band_gap_with_spin_orbit_eV": 4.69, "least_direct_gap_with_spin_orbit_eV": 4.76}, "structure": {"cell": {"a": 8.824, "b": 8.693, "c": 4.543}, "sites": [["Ra", "4a", 0, 0, 0], ["Be", "4b", 0.25, 0.1391, 0.4625], ["H", "4b", 0.25, 0.1463, 0.1502], ["H", "4b", 0.25, 0.478, 1.0464], ["H", "8c", 0.1081, 0.2029, 0.5608]], "relaxed_in": "r²SCAN", "starting_structure": "a guess, made by putting other elements into another crystal's structure, with its cell estimated from like compounds, by learned potentials and a fit to DFT's volumes"}, "ground_state": {"method": "r²SCAN", "program": "dft", "energy_above_hull_meV_per_atom": 0, "band_gap_eV": 4.09, "band_gap_with_spin_orbit_eV": 4.06, "magnetic_order": "none"}, "run_times": {"this_property": ["HSE06 single point with band energies, 2 runs (12 atoms): 10 s (32 k-points, bands at 3 k-points) and 10 s (24 k-points, bands at 2 k-points) on 16 vCPUs (Intel Xeon).", "HSE06+SOC single point with band energies (12 atoms, 24 k-points, bands at 2 k-points): 5.3 min on 16 vCPUs (Intel Xeon).", "Together these used 91 vCPU-minutes."]}}